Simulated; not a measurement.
{"series": "Ordered monolayers: R–SH → RS* + H*; bare monoclinic HfO₂(001); 2.53 molecules per nm²", "what_changes": "the tail", "about": "These values are gathered from the members' own records, and the series may have further members that aren't given here. A pair of members is compared in the methods that have both. The methods disagree on it if two put it in opposite orders, each by more than any stated margin, and it's otherwise too close to tell if one is within that margin. Signs are counted likewise. A percentage is null where the mean size is within the margin. Agreement between methods doesn't show that they're right.", "quantities": [{"quantity": "the energy of the equation, per molecule, in eV", "methods_and_checks": ["Plane-wave PAW DFT in VASP 6.6.1, at 0 K with no vibrations. rev-vdW-DF2 relaxed the structures, and r²SCAN+rVV10, optB88-vdW and BEEF-vdW are single points on those. These calculations missed our marks against measured monolayers, as their changes of work function are off by 69 to 87%, mostly too negative, and their energies are unchecked. A second, harder search of 55 random layers found a packing over 0.1 eV lower for 3 of them, by up to 0.3 eV (16%). It moved their changes of work function, which depend strongly on the packing, by about 0.14 eV (12%) on average, and by up to 1.6 eV."], "members": [{"member": "R = ethyl", "rev-vdW-DF2": -1.67, "r²SCAN+rVV10": -1.91, "optB88-vdW": -1.78, "BEEF-vdW": -1.24}, {"member": "R = butyl", "rev-vdW-DF2": -1.73, "r²SCAN+rVV10": -1.97, "optB88-vdW": -1.9, "BEEF-vdW": -1.28}, {"member": "R = 1H,1H,2H,2H-perfluorohexyl", "rev-vdW-DF2": -1.98, "r²SCAN+rVV10": -2.28, "optB88-vdW": -2.3, "BEEF-vdW": -1.6}, {"member": "R = pentafluorophenyl", "note": "One of the face's O has moved by 1.9 Å under the layer, and the values include that change of the face.", "rev-vdW-DF2": -1.82, "r²SCAN+rVV10": -2.14, "optB88-vdW": -2.08, "BEEF-vdW": -1.54}, {"member": "R = phenyl", "note": "One of the face's O has moved by 2.3 Å under the layer, and the values include that change of the face.", "rev-vdW-DF2": -1.78, "r²SCAN+rVV10": -2.04, "optB88-vdW": -1.97, "BEEF-vdW": -1.35}, {"member": "R = benzyl", "note": "One of the face's O has moved by 1.9 Å under the layer, and the values include that change of the face.", "rev-vdW-DF2": -1.89, "r²SCAN+rVV10": -2.13, "optB88-vdW": -2.11, "BEEF-vdW": -1.5}, {"member": "R = octyl", "note": "One of the face's O has moved by 2.0 Å under the layer, and the values include that change of the face.", "rev-vdW-DF2": -2.04, "r²SCAN+rVV10": -2.29, "optB88-vdW": -2.36, "BEEF-vdW": -1.56}, {"member": "R = 1H,1H,2H,2H-perfluorodecyl", "rev-vdW-DF2": -2.2, "r²SCAN+rVV10": -2.56, "optB88-vdW": -2.68, "BEEF-vdW": -1.97}, {"member": "R = 11-aminoundecyl", "rev-vdW-DF2": -2.3, "r²SCAN+rVV10": -2.53, "optB88-vdW": -2.7, "BEEF-vdW": -1.84}, {"member": "R = 11-hydroxyundecyl", "note": "One of the face's O has moved by 1.7 Å under the layer, and the values include that change of the face.", "rev-vdW-DF2": -2.3, "r²SCAN+rVV10": -2.54, "optB88-vdW": -2.74, "BEEF-vdW": -1.77}, {"member": "R = undec-10-enyl", "note": "One of the face's O has moved by 2.2 Å under the layer, and the values include that change of the face.", "rev-vdW-DF2": -2.2, "r²SCAN+rVV10": -2.45, "optB88-vdW": -2.62, "BEEF-vdW": -1.71}, {"member": "R = undecyl", "note": "One of the face's O has moved by 2.0 Å under the layer, and the values include that change of the face.", "rev-vdW-DF2": -2.27, "r²SCAN+rVV10": -2.51, "optB88-vdW": -2.7, "BEEF-vdW": -1.75}, {"member": "R = 12,12,12-trifluorododecyl", "note": "One of the face's O has moved by 2.2 Å under the layer, and the values include that change of the face.", "rev-vdW-DF2": -2.38, "r²SCAN+rVV10": -2.64, "optB88-vdW": -2.87, "BEEF-vdW": -1.89}, {"member": "R = biphenyl-4-yl", "note": "One of the face's O has moved by 1.9 Å under the layer, and the values include that change of the face.", "rev-vdW-DF2": -2.12, "r²SCAN+rVV10": -2.37, "optB88-vdW": -2.44, "BEEF-vdW": -1.63}, {"member": "R = dodecyl", "note": "One of the face's O has moved by 1.6 Å under the layer, and the values include that change of the face.", "rev-vdW-DF2": -2.36, "r²SCAN+rVV10": -2.58, "optB88-vdW": -2.81, "BEEF-vdW": -1.85}, {"member": "R = octadecyl", "note": "One of the face's O has moved by 2.2 Å under the layer, and the values include that change of the face.", "rev-vdW-DF2": -2.86, "r²SCAN+rVV10": -3.11, "optB88-vdW": -3.54, "BEEF-vdW": -2.16}], "agreement": {"margin": 0.1, "all methods": {"on_each_member's_sign": {"agree": 16, "disagree": 0}, "on_each_pair's_order": {"agree": 86, "disagree": 1, "too_close_to_tell": 33}}, "r²SCAN+rVV10 against rev-vdW-DF2": {"on_each_member's_sign": {"agree": 16, "disagree": 0}, "on_each_pair's_order": {"agree": 90, "disagree": 0, "too_close_to_tell": 30}, "mean_difference": -0.259, "mean_absolute_difference_as_percent_of_the_mean_size": 12.2, "mean_absolute_difference_in_changes_between_members_as_percent_of_their_mean_size": 10.3}, "optB88-vdW against rev-vdW-DF2": {"on_each_member's_sign": {"agree": 16, "disagree": 0}, "on_each_pair's_order": {"agree": 94, "disagree": 0, "too_close_to_tell": 26}, "mean_difference": -0.356, "mean_absolute_difference_as_percent_of_the_mean_size": 16.8, "mean_absolute_difference_in_changes_between_members_as_percent_of_their_mean_size": 48.1}, "BEEF-vdW against rev-vdW-DF2": {"on_each_member's_sign": {"agree": 16, "disagree": 0}, "on_each_pair's_order": {"agree": 87, "disagree": 1, "too_close_to_tell": 32}, "mean_difference": 0.454, "mean_absolute_difference_as_percent_of_the_mean_size": 21.4, "mean_absolute_difference_in_changes_between_members_as_percent_of_their_mean_size": 32.9}}}, {"quantity": "the change of work function, in eV", "methods_and_checks": ["Plane-wave PAW DFT in VASP 6.6.1, at 0 K with no vibrations. rev-vdW-DF2 relaxed the structures, and r²SCAN+rVV10, optB88-vdW and BEEF-vdW are single points on those. These calculations missed our marks against measured monolayers, as their changes of work function are off by 69 to 87%, mostly too negative, and their energies are unchecked. A second, harder search of 55 random layers found a packing over 0.1 eV lower for 3 of them, by up to 0.3 eV (16%). It moved their changes of work function, which depend strongly on the packing, by about 0.14 eV (12%) on average, and by up to 1.6 eV."], "members": [{"member": "R = ethyl", "rev-vdW-DF2": -1.2, "r²SCAN+rVV10": -1.19, "optB88-vdW": -1.2, "BEEF-vdW": -1.15}, {"member": "R = butyl", "rev-vdW-DF2": -1.35, "r²SCAN+rVV10": -1.34, "optB88-vdW": -1.35, "BEEF-vdW": -1.3}, {"member": "R = 1H,1H,2H,2H-perfluorohexyl", "rev-vdW-DF2": -0.44, "r²SCAN+rVV10": -0.42, "optB88-vdW": -0.44, "BEEF-vdW": -0.39}, {"member": "R = pentafluorophenyl", "note": "One of the face's O has moved by 1.9 Å under the layer, and the values include that change of the face.", "rev-vdW-DF2": 0.25, "r²SCAN+rVV10": 0.27, "optB88-vdW": 0.26, "BEEF-vdW": 0.32}, {"member": "R = phenyl", "note": "One of the face's O has moved by 2.3 Å under the layer, and the values include that change of the face.", "rev-vdW-DF2": -1.03, "r²SCAN+rVV10": -1.02, "optB88-vdW": -1.03, "BEEF-vdW": -0.96}, {"member": "R = benzyl", "note": "One of the face's O has moved by 1.9 Å under the layer, and the values include that change of the face.", "rev-vdW-DF2": -0.93, "r²SCAN+rVV10": -0.91, "optB88-vdW": -0.92, "BEEF-vdW": -0.86}, {"member": "R = octyl", "note": "One of the face's O has moved by 2.0 Å under the layer, and the values include that change of the face.", "rev-vdW-DF2": -0.89, "r²SCAN+rVV10": -0.86, "optB88-vdW": -0.88, "BEEF-vdW": -0.82}, {"member": "R = 1H,1H,2H,2H-perfluorodecyl", "rev-vdW-DF2": -0.31, "r²SCAN+rVV10": -0.29, "optB88-vdW": -0.3, "BEEF-vdW": -0.26}, {"member": "R = 11-aminoundecyl", "rev-vdW-DF2": -1.05, "r²SCAN+rVV10": -1.05, "optB88-vdW": -1.04, "BEEF-vdW": -1.01}, {"member": "R = 11-hydroxyundecyl", "note": "One of the face's O has moved by 1.7 Å under the layer, and the values include that change of the face.", "rev-vdW-DF2": -1.44, "r²SCAN+rVV10": -1.43, "optB88-vdW": -1.43, "BEEF-vdW": -1.38}, {"member": "R = undec-10-enyl", "note": "One of the face's O has moved by 2.2 Å under the layer, and the values include that change of the face.", "rev-vdW-DF2": -0.8, "r²SCAN+rVV10": -0.77, "optB88-vdW": -0.79, "BEEF-vdW": -0.73}, {"member": "R = undecyl", "note": "One of the face's O has moved by 2.0 Å under the layer, and the values include that change of the face.", "rev-vdW-DF2": -0.84, "r²SCAN+rVV10": -0.81, "optB88-vdW": -0.84, "BEEF-vdW": -0.78}, {"member": "R = 12,12,12-trifluorododecyl", "note": "One of the face's O has moved by 2.2 Å under the layer, and the values include that change of the face.", "rev-vdW-DF2": -0.62, "r²SCAN+rVV10": -0.59, "optB88-vdW": -0.61, "BEEF-vdW": -0.55}, {"member": "R = biphenyl-4-yl", "note": "One of the face's O has moved by 1.9 Å under the layer, and the values include that change of the face.", "rev-vdW-DF2": -0.89, "r²SCAN+rVV10": -0.88, "optB88-vdW": -0.89, "BEEF-vdW": -0.82}, {"member": "R = dodecyl", "note": "One of the face's O has moved by 1.6 Å under the layer, and the values include that change of the face.", "rev-vdW-DF2": -1.08, "r²SCAN+rVV10": -1.07, "optB88-vdW": -1.07, "BEEF-vdW": -1.02}, {"member": "R = octadecyl", "note": "One of the face's O has moved by 2.2 Å under the layer, and the values include that change of the face.", "rev-vdW-DF2": -0.95, "r²SCAN+rVV10": -0.93, "optB88-vdW": -0.94, "BEEF-vdW": -0.88}], "agreement": {"margin": 0.3, "all methods": {"on_each_member's_sign": {"agree": 14, "disagree": 0, "too_close_to_tell": 2}, "on_each_pair's_order": {"agree": 67, "disagree": 0, "too_close_to_tell": 53}}, "r²SCAN+rVV10 against rev-vdW-DF2": {"on_each_member's_sign": {"agree": 14, "disagree": 0, "too_close_to_tell": 2}, "on_each_pair's_order": {"agree": 67, "disagree": 0, "too_close_to_tell": 53}, "mean_difference": 0.0175, "mean_absolute_difference_as_percent_of_the_mean_size": 2.0, "mean_absolute_difference_in_changes_between_members_as_percent_of_their_mean_size": 2.3}, "optB88-vdW against rev-vdW-DF2": {"on_each_member's_sign": {"agree": 14, "disagree": 0, "too_close_to_tell": 2}, "on_each_pair's_order": {"agree": 68, "disagree": 0, "too_close_to_tell": 52}, "mean_difference": 0.00625, "mean_absolute_difference_as_percent_of_the_mean_size": 0.7, "mean_absolute_difference_in_changes_between_members_as_percent_of_their_mean_size": 1.1}, "BEEF-vdW against rev-vdW-DF2": {"on_each_member's_sign": {"agree": 14, "disagree": 0, "too_close_to_tell": 2}, "on_each_pair's_order": {"agree": 67, "disagree": 0, "too_close_to_tell": 53}, "mean_difference": 0.0613, "mean_absolute_difference_as_percent_of_the_mean_size": 7.0, "mean_absolute_difference_in_changes_between_members_as_percent_of_their_mean_size": 2.5}}}]}